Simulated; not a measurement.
{"material": "amorphous Si₈₇Al₁₃ oxynitride with 33% N", "family": "silicate, aluminate and oxynitride glasses", "design": {"Al": 13, "Mg": 0, "Sr": 0, "La": 0, "Y": 0, "Sc": 0, "Ta": 0, "Ti": 0, "nitrogen": 33}, "nominal_atomic_percent": {"Si": 32.7, "Al": 4.88, "O": 41.82, "N": 20.6}, "method": "One small cell of this glass, which a learned potential quenched from the melt. r²SCAN in the DFT code relaxed the atoms without spin, in a cell whose volume the potential had set, and HSE06 was run on the result. A gap lies between a cell's highest filled and lowest empty levels at Γ, so tail and defect states count. The formation energy is from the elements' crystals and O₂ and N₂ molecules, with no correction. The quench is many orders of magnitude faster than any real melt's, and the glass has no hydrogen or pores, so a deposited film may be denser or lighter. This composition may crystallise, unmix or lose nitrogen when it is really melted.", "check_against_measurements": "None of these values has been checked against measurements.", "atoms_in_the_cell": {"Al": 4, "N": 16, "O": 34, "Si": 26}, "shows_crystalline_order": false, "formation_energy_ev_per_atom": -2.25, "r2scan_gap_ev": 3.755, "hse06_gap_ev": 4.716, "relaxation": {"converged": true, "steps": 10, "energy_change_ev": -0.141, "largest_force_left_ev_per_angstrom": 0.034}, "structure_from_the_learned_potential": {"cubic_cell_side_angstrom": 10.068, "positions_angstrom": {"Al": [[9.864, 0.39, 4.137], [1.36, 4.945, 1.944], [2.44, 5.481, 8.859], [4.088, 8.707, 9.172]], "N": [[4.308, 0.511, 8.82], [7.864, 8.153, 7.923], [6.725, 7.964, 0.054], [5.11, 8.087, 7.809], [7.201, 0.735, 9.299], [9.107, 9.765, 0.307], [2.414, 5.084, 7.035], [4.223, 8.284, 0.928], [1.529, 9.974, 4.944], [9.675, 2.445, 0.24], [9.903, 5.294, 2.964], [6.363, 2.021, 4.474], [7.301, 4.189, 2.891], [8.479, 7.263, 4.786], [9.278, 9.082, 2.997], [2.631, 6.27, 2.096]], "O": [[6.254, 5.648, 8.54], [7.484, 1.713, 1.758], [9.928, 8.635, 6.64], [3.523, 8.437, 3.575], [2.09, 1.351, 0.002], [1.082, 4.908, 10.019], [2.712, 2.526, 7.839], [6.625, 8.58, 5.677], [1.334, 8.462, 1.164], [2.643, 7.212, 9.386], [5.824, 4.466, 0.799], [3.86, 4.686, 9.348], [3.818, 1.095, 3.705], [5.781, 2.961, 8.64], [1.041, 6.301, 5.003], [8.42, 0.093, 5.495], [9.5, 4.118, 8.106], [4.133, 9.691, 5.76], [2.349, 7.82, 6.584], [8.96, 1.967, 3.897], [8.258, 2.46, 6.567], [4.682, 3.649, 3.151], [8.633, 4.908, 0.496], [0.881, 3.035, 6.094], [1.684, 3.239, 1.907], [6.172, 0.767, 6.899], [5.223, 6.315, 2.621], [7.871, 6.725, 2.186], [1.848, 10.05, 7.788], [0.744, 0.768, 2.123], [3.645, 3.025, 5.47], [9.043, 4.776, 5.593], [3.589, 6.146, 4.807], [6.525, 8.617, 2.776]], "Si": [[5.784, 7.911, 1.501], [9.604, 5.933, 4.571], [5.785, 1.327, 8.549], [7.831, 9.133, 9.392], [2.363, 6.345, 5.908], [6.453, 7.278, 8.511], [3.179, 9.823, 4.425], [7.362, 1.374, 5.754], [2.724, 1.114, 8.596], [0.082, 9.378, 1.6], [5.421, 9.162, 6.535], [1.371, 9.149, 6.473], [3.671, 6.812, 3.342], [5.709, 4.636, 2.383], [1.096, 2.006, 1.087], [9.72, 4.067, 9.699], [2.66, 7.549, 0.958], [8.464, 5.213, 2.103], [8.312, 8.449, 6.17], [8.345, 1.299, 0.418], [9.464, 3.569, 6.562], [2.436, 3.436, 6.533], [8.025, 7.979, 3.256], [7.569, 2.485, 3.22], [5.417, 4.435, 9.302], [4.607, 2.424, 4.259]]}}, "structure_relaxed_by_dft": {"cubic_cell_side_angstrom": 10.068, "positions_angstrom": {"Al": [[9.888, 0.38, 4.12], [1.364, 4.953, 1.961], [2.428, 5.489, 8.851], [4.008, 8.701, 9.082]], "N": [[4.327, 0.524, 8.817], [7.862, 8.176, 7.881], [6.735, 8.106, 10.063], [5.109, 8.086, 7.786], [7.244, 0.783, 9.273], [9.147, 9.796, 0.273], [2.341, 5.059, 7.044], [4.203, 8.363, 0.885], [1.545, 9.935, 4.957], [9.708, 2.473, 0.251], [9.89, 5.295, 2.955], [6.362, 1.976, 4.464], [7.304, 4.159, 2.896], [8.47, 7.27, 4.76], [9.268, 9.077, 2.971], [2.631, 6.286, 2.109]], "O": [[6.269, 5.695, 8.622], [7.529, 1.694, 1.754], [9.947, 8.6, 6.629], [3.553, 8.371, 3.601], [2.101, 1.329, 0.019], [1.077, 4.912, 10.02], [2.679, 2.522, 7.852], [6.624, 8.61, 5.645], [1.345, 8.49, 1.177], [2.638, 7.228, 9.41], [5.777, 4.494, 0.85], [3.861, 4.714, 9.318], [3.813, 1.028, 3.678], [5.778, 2.989, 8.676], [0.993, 6.374, 5.016], [8.456, 0.084, 5.516], [9.5, 4.113, 8.097], [4.127, 9.692, 5.776], [2.364, 7.79, 6.614], [8.949, 1.95, 3.928], [8.257, 2.459, 6.563], [4.671, 3.517, 3.114], [8.621, 4.898, 0.49], [0.865, 3.003, 6.087], [1.71, 3.246, 1.927], [6.186, 0.775, 6.901], [5.182, 6.147, 2.85], [7.858, 6.719, 2.15], [1.907, 9.989, 7.827], [0.723, 0.792, 2.14], [3.618, 2.963, 5.462], [9.047, 4.781, 5.587], [3.511, 6.073, 4.843], [6.526, 8.665, 2.735]], "Si": [[5.79, 8.245, 1.368], [9.594, 5.931, 4.56], [5.804, 1.356, 8.55], [7.897, 9.189, 9.321], [2.308, 6.321, 5.925], [6.463, 7.317, 8.503], [3.189, 9.77, 4.428], [7.384, 1.365, 5.74], [2.739, 1.116, 8.611], [0.082, 9.4, 1.589], [5.435, 9.171, 6.528], [1.386, 9.118, 6.489], [3.696, 6.73, 3.384], [5.687, 4.599, 2.454], [1.116, 2.021, 1.1], [9.718, 4.081, 9.688], [2.662, 7.565, 0.994], [8.445, 5.202, 2.095], [8.321, 8.448, 6.139], [8.386, 1.323, 0.403], [9.46, 3.57, 6.55], [2.417, 3.409, 6.529], [8.018, 7.959, 3.225], [7.575, 2.461, 3.223], [5.414, 4.468, 9.344], [4.595, 2.351, 4.257]]}}, "run_times": ["a learned potential's quench at 7 K/ps in LAMMPS, 4 melts to a run, 4 runs (399 to 402 atoms): 4,190 to 4,962 s each on 4 vCPUs (AMD EPYC).", "a learned potential's quench of 6 small cells in LAMMPS (80 atoms): 216 s on 4 vCPUs (AMD EPYC).", "r²SCAN relaxation, 6 runs (77 to 80 atoms): 19 to 56 s each on 16 vCPUs (Intel Xeon).", "r²SCAN single point, 6 runs (77 to 80 atoms): 6 to 20 s each on 16 vCPUs (Intel Xeon).", "HSE06 single point, 6 runs (77 to 80 atoms): 17 to 38 s each on 16 vCPUs (Intel Xeon)."]}